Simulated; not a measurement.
{"series": "Adsorption of CHF3 on rutile SnO₂(110)", "what_changes": "how the surface is ended", "about": "These values are gathered from the members' own records, and the series may have further members that aren't given here. A pair of members is compared in the methods that have both. The methods disagree on it if two put it in opposite orders, each by more than any stated margin, and it's otherwise too close to tell if one is within that margin. Signs are counted likewise. A percentage is null where the mean size is within the margin. Agreement between methods doesn't show that they're right.", "quantities": [{"quantity": "adsorption energy, in eV", "methods_and_checks": ["Plane-wave PAW DFT, with one adsorbate in a periodic slab's cell. A learned potential proposed the poses, r²SCAN+rVV10 relaxed the best, and the other functionals took its lowest structure, which they relaxed again on metals and left as it was elsewhere, so another form may be lower in them. Each value is for the lowest structure found in which the adsorbate stays whole, counted from the clean slab and the free adsorbate, and is negative for binding. A member that reacted in every start, or in effect in its lowest structure, is missing. Reactions weren't searched for and no barrier was calculated, so a member with no remark on a lower product may be only metastable too. Members can also differ in their cell, as each one's coverage shows, and unlike surfaces in their slab's thickness and in how fully they're ended."], "members": [{"member": "bare rutile SnO₂(110)", "note": "0.8 per nm²; F partly bonded to the surface's Sn at 2.43 Å; its class is unchecked against measurements", "r²SCAN+rVV10": -0.78, "rev-vdW-DF2": -0.54, "RPBE-D3": -0.38, "HSE06-D3": -0.61, "ωB97M-V": -0.81}, {"member": "fluorinated rutile SnO₂(110), with 4.7 terminal F and 4.7 bridging F per nm²", "note": "0.8 per nm²; no bond to the surface; its class is unchecked against measurements", "r²SCAN+rVV10": -0.35, "rev-vdW-DF2": -0.24, "RPBE-D3": -0.18, "HSE06-D3": -0.27, "ωB97M-V": -0.33}, {"member": "hydroxylated rutile SnO₂(110), with 4.7 terminal OH and 4.7 bridging OH per nm²", "note": "0.8 per nm²; hydrogen-bonded; its class is unchecked against measurements", "r²SCAN+rVV10": -0.33, "rev-vdW-DF2": -0.26, "RPBE-D3": -0.24, "HSE06-D3": -0.29, "ωB97M-V": -0.33}], "agreement": {"margin": 0.05, "all methods": {"on_each_member's_sign": {"agree": 3, "disagree": 0}, "on_each_pair's_order": {"agree": 2, "disagree": 0, "too_close_to_tell": 1}}, "rev-vdW-DF2 against r²SCAN+rVV10": {"on_each_member's_sign": {"agree": 3, "disagree": 0}, "on_each_pair's_order": {"agree": 2, "disagree": 0, "too_close_to_tell": 1}, "mean_difference": 0.14, "mean_absolute_difference_as_percent_of_the_mean_size": 28.8, "mean_absolute_difference_in_changes_between_members_as_percent_of_their_mean_size": 37.8}, "RPBE-D3 against r²SCAN+rVV10": {"on_each_member's_sign": {"agree": 3, "disagree": 0}, "on_each_pair's_order": {"agree": 2, "disagree": 0, "too_close_to_tell": 1}, "mean_difference": 0.22, "mean_absolute_difference_as_percent_of_the_mean_size": 45.2, "mean_absolute_difference_in_changes_between_members_as_percent_of_their_mean_size": 68.9}, "HSE06-D3 against r²SCAN+rVV10": {"on_each_member's_sign": {"agree": 3, "disagree": 0}, "on_each_pair's_order": {"agree": 2, "disagree": 0, "too_close_to_tell": 1}, "mean_difference": 0.0967, "mean_absolute_difference_as_percent_of_the_mean_size": 19.9, "mean_absolute_difference_in_changes_between_members_as_percent_of_their_mean_size": 28.9}, "ωB97M-V against r²SCAN+rVV10": {"on_each_member's_sign": {"agree": 3, "disagree": 0}, "on_each_pair's_order": {"agree": 2, "disagree": 0, "too_close_to_tell": 1}, "mean_difference": -0.00333, "mean_absolute_difference_as_percent_of_the_mean_size": 3.4, "mean_absolute_difference_in_changes_between_members_as_percent_of_their_mean_size": 11.1}}}]}